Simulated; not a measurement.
{"series": "Wet etching by F⁻, with 3 further water molecules: Si(GeH₃)–GeH₃, with H or F on the centre", "what_changes": "the number of F groups on the centre", "about": "These values are gathered from the members' own records, and the series may have further members that aren't given here. A pair of members is compared in the methods that have both. The methods disagree on it if two put it in opposite orders, each by more than any stated margin, and it's otherwise too close to tell if one is within that margin. Signs are counted likewise. A percentage is null where the mean size is within the margin. Agreement between methods doesn't show that they're right.", "quantities": [{"quantity": "the free-energy barrier at 25 °C, in kJ/mol, as the largest rise from the separate reactants, their complex or an intermediate", "methods_and_checks": ["Each cluster is a free molecule, whose name gives the bond that breaks after a dash, or as atoms 1 and 2 of its SMILES, and one step's rate isn't a film's etch rate. The functionals' values are def2-TZVPD single points by PySCF 2.15.1, in SMD water unless another continuum is named, on B3LYP-D4's structures, which a learned potential proposed, and with B3LYP-D4's vibrations. Any CCSD(T) is Psi4 1.11's DLPNO, with MP2's correction to the basis limit and ωB97M-V's solvation. The separate reactants are the cluster alone, and the etchant with its waters, each at 1 mol/L but for water, which is pure. Every method's barrier is along the path whose top is the lowest found by ωB97M-V, though it may start from a minimum beside that path, and every method's highest free energy is on that same path, which needn't be the lowest by the other methods. These calculations missed their check against measurements. ωB97M-V's barriers are 13 kJ/mol (17%) off on average for molecules in water, and order 49 of 53 clearly different pairs rightly, but its differences are about as far off as the measured ones are large. Against films' etch rates it's 27 kJ/mol (30%) off for Si, Ge and their compounds, and 44 (54%) too low for metals' oxides. It orders only 24 of 35 clear pairs of films rightly, and wrongly makes nitride faster than silica in dilute HF, and Ge slower than Si in H₂O₂."], "members": [{"member": "SiH₂(GeH₃)–GeH₃", "note": "Associative.", "ωB97M-V": 77.5, "PBE0-D3(BJ)": 87.0, "r²SCAN-D4": 78.8, "LC-ωPBE-D3(BJ)": 101.3, "CCSD(T)": 89.4, "ωB97M-V in C-PCM": 69.3}, {"member": "SiH(GeH₃)F–GeH₃", "note": "Associative.", "ωB97M-V": 36.7, "PBE0-D3(BJ)": 51.6, "r²SCAN-D4": 43.5, "LC-ωPBE-D3(BJ)": 65.2, "ωB97M-V in C-PCM": 40.5}, {"member": "Si(GeH₃)F₂–GeH₃", "note": "Associative.", "ωB97M-V": 40.0, "PBE0-D3(BJ)": 47.6, "r²SCAN-D4": 43.4, "LC-ωPBE-D3(BJ)": 65.2, "ωB97M-V in C-PCM": 40.6}], "agreement": {"margin": 4.0, "all methods": {"on_each_member's_sign": {"agree": 3, "disagree": 0}, "on_each_pair's_order": {"agree": 2, "disagree": 0, "too_close_to_tell": 1}}, "PBE0-D3(BJ) against ωB97M-V": {"on_each_member's_sign": {"agree": 3, "disagree": 0}, "on_each_pair's_order": {"agree": 2, "disagree": 0, "too_close_to_tell": 1}, "mean_difference": 10.7, "mean_absolute_difference_as_percent_of_the_mean_size": 20.8, "mean_absolute_difference_in_changes_between_members_as_percent_of_their_mean_size": 17.9}, "r²SCAN-D4 against ωB97M-V": {"on_each_member's_sign": {"agree": 3, "disagree": 0}, "on_each_pair's_order": {"agree": 2, "disagree": 0, "too_close_to_tell": 1}, "mean_difference": 3.83, "mean_absolute_difference_as_percent_of_the_mean_size": 7.5, "mean_absolute_difference_in_changes_between_members_as_percent_of_their_mean_size": 13.5}, "LC-ωPBE-D3(BJ) against ωB97M-V": {"on_each_member's_sign": {"agree": 3, "disagree": 0}, "on_each_pair's_order": {"agree": 2, "disagree": 0, "too_close_to_tell": 1}, "mean_difference": 25.8, "mean_absolute_difference_as_percent_of_the_mean_size": 50.3, "mean_absolute_difference_in_changes_between_members_as_percent_of_their_mean_size": 11.5}, "ωB97M-V in C-PCM against ωB97M-V": {"on_each_member's_sign": {"agree": 3, "disagree": 0}, "on_each_pair's_order": {"agree": 2, "disagree": 0, "too_close_to_tell": 1}, "mean_difference": -1.27, "mean_absolute_difference_as_percent_of_the_mean_size": 8.2, "mean_absolute_difference_in_changes_between_members_as_percent_of_their_mean_size": 29.4}}}, {"quantity": "the path's highest free energy above the separate reactants at 25 °C, in kJ/mol", "methods_and_checks": ["Each cluster is a free molecule, whose name gives the bond that breaks after a dash, or as atoms 1 and 2 of its SMILES, and one step's rate isn't a film's etch rate. The functionals' values are def2-TZVPD single points by PySCF 2.15.1, in SMD water unless another continuum is named, on B3LYP-D4's structures, which a learned potential proposed, and with B3LYP-D4's vibrations. Any CCSD(T) is Psi4 1.11's DLPNO, with MP2's correction to the basis limit and ωB97M-V's solvation. The separate reactants are the cluster alone, and the etchant with its waters, each at 1 mol/L but for water, which is pure. Every method's barrier is along the path whose top is the lowest found by ωB97M-V, though it may start from a minimum beside that path, and every method's highest free energy is on that same path, which needn't be the lowest by the other methods. These calculations missed their check against measurements. ωB97M-V's barriers are 13 kJ/mol (17%) off on average for molecules in water, and order 49 of 53 clearly different pairs rightly, but its differences are about as far off as the measured ones are large. Against films' etch rates it's 27 kJ/mol (30%) off for Si, Ge and their compounds, and 44 (54%) too low for metals' oxides. It orders only 24 of 35 clear pairs of films rightly, and wrongly makes nitride faster than silica in dilute HF, and Ge slower than Si in H₂O₂."], "members": [{"member": "SiH₂(GeH₃)–GeH₃", "ωB97M-V": 77.5, "PBE0-D3(BJ)": 87.0, "r²SCAN-D4": 78.8, "LC-ωPBE-D3(BJ)": 101.3, "CCSD(T)": 89.4, "ωB97M-V in C-PCM": 69.3}, {"member": "SiH(GeH₃)F–GeH₃", "ωB97M-V": 36.7, "PBE0-D3(BJ)": 51.6, "r²SCAN-D4": 43.5, "LC-ωPBE-D3(BJ)": 65.2, "ωB97M-V in C-PCM": 40.5}, {"member": "Si(GeH₃)F₂–GeH₃", "ωB97M-V": 32.6, "PBE0-D3(BJ)": 47.6, "r²SCAN-D4": 37.1, "LC-ωPBE-D3(BJ)": 65.2, "ωB97M-V in C-PCM": 39.3}], "agreement": {"margin": 4.0, "all methods": {"on_each_member's_sign": {"agree": 3, "disagree": 0}, "on_each_pair's_order": {"agree": 2, "disagree": 0, "too_close_to_tell": 1}}, "PBE0-D3(BJ) against ωB97M-V": {"on_each_member's_sign": {"agree": 3, "disagree": 0}, "on_each_pair's_order": {"agree": 2, "disagree": 0, "too_close_to_tell": 1}, "mean_difference": 13.1, "mean_absolute_difference_as_percent_of_the_mean_size": 26.8, "mean_absolute_difference_in_changes_between_members_as_percent_of_their_mean_size": 12.2}, "r²SCAN-D4 against ωB97M-V": {"on_each_member's_sign": {"agree": 3, "disagree": 0}, "on_each_pair's_order": {"agree": 3, "disagree": 0}, "mean_difference": 4.2, "mean_absolute_difference_as_percent_of_the_mean_size": 8.6, "mean_absolute_difference_in_changes_between_members_as_percent_of_their_mean_size": 12.2}, "LC-ωPBE-D3(BJ) against ωB97M-V": {"on_each_member's_sign": {"agree": 3, "disagree": 0}, "on_each_pair's_order": {"agree": 2, "disagree": 0, "too_close_to_tell": 1}, "mean_difference": 28.3, "mean_absolute_difference_as_percent_of_the_mean_size": 57.8, "mean_absolute_difference_in_changes_between_members_as_percent_of_their_mean_size": 19.6}, "ωB97M-V in C-PCM against ωB97M-V": {"on_each_member's_sign": {"agree": 3, "disagree": 0}, "on_each_pair's_order": {"agree": 2, "disagree": 0, "too_close_to_tell": 1}, "mean_difference": 0.767, "mean_absolute_difference_as_percent_of_the_mean_size": 12.7, "mean_absolute_difference_in_changes_between_members_as_percent_of_their_mean_size": 33.2}}}]}